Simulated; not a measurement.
{"material": "R-3m Bi(0001) on P6₃22 BaAl₂O₄(0001)", "family": "metals on semiconductors and insulators", "design": {"substrate": "BaAl2O4", "film": "Bi", "fit": 1}, "method": "One abrupt interface between two stoichiometric slabs in vacuum, at 0 K, with the film strained to the substrate. Indices are on the axes of each space group's standard setting. Each crystal was relaxed beforehand in r²SCAN+rVV10 in VASP. The learned potential PET-MAD ranked its faces and endings, and with D3 chose the arrangement, and but for magnetic metals and some other magnets set the film's thinning and inner displacements and each slab's far face, which DFT holds as they are. r²SCAN+rVV10 in our DFT code (PAW, 480 eV, dipole correction) relaxed up to 6 Å on each side of the interface, and the same atoms of each slab alone, for up to three pairs of endings. The values are those of the pair with the highest work of separation less the cost of its two cuts, which is the potential's less what the bare slabs gain in DFT. Band edges are those of the unstrained bulk crystals in HSE06, plus any spin–orbit shift from r²SCAN in VASP, lined up by the atoms' potentials in each slab's middle, and followed to the interface along any field there.", "check_against_measurements": {"summary": "The barriers were compared with published measurements on 249 pairs, whatever face was measured and with a pair's two barriers related by its measured gap, and were 0.45 eV off for electrons and 0.53 for holes (root mean square), with the largest misses on wide gaps. Their differences between two substrates under one metal beat predicting none, though for electrons only narrowly without the gaps of over 5 eV, but those between two metals on one substrate didn't: they were 0.44 eV off against 0.38, though 70% of those measured at 0.2 eV or more had the right sign. The works were compared with those of 62 pairs, mostly from liquid drops on ceramics or glass and then raised by 28% (the median by which the solid metals' calculated surface energies exceed their liquids' measured surface tensions), and were 0.76 J/m² too high on average, most of all on nitrides, SiC and diamond, and their differences were worse than predicting none (1.04 against 0.54 J/m²). The dipole is unchecked. Where two metals' barriers were calculated to differ by 0.65 eV or more, the measured difference was typically a third of that, so a ranking of metals is the calculation's, and may not hold in real contacts. The 25 electron barriers that were calculated at 0.6 eV or less, with 1.5 eV or more for holes, were 0.5 eV too low on average. About a fifth of the library was added after this comparison: most of its magnets, ordered alloys and semimetals, every crystal of over 24 atoms, and those with Pr, Nd or a noble gas. Eleven electron barriers with those metals, seven of them Cr's, were then 0.77 eV off, or 0.43 without Cr on BN, which was 2.2 eV too low. Three more were stopped unfinished.", "properties": {"electron barrier": {"bar": "missed, with an error in a change of substrate of 0.63 eV, against a bar of 0.40 and 1.31 for predicting no change", "least_change_taken_as_resolved": "0.65 eV"}, "hole barrier": {"bar": "missed, with an error in a change of substrate of 0.80 eV, against a bar of 0.40 and 1.71 for predicting no change", "least_change_taken_as_resolved": "0.8 eV"}}, "failed": {"a barrier's change between two metals on one substrate": "an error of 0.44 eV, against a bar of 0.40 and 0.38 for predicting no change", "work of separation": "an error in a change of 1.04 J/m², against a bar of 0.45 and 0.54 for predicting no change"}}, "known_limit": "Against measurements of liquid metals on crystals with a gap, this method's works of separation did worse than predicting no change. They are those of ideal, clean faces, and can be many times the measured ones, above all on diamond, SiC and nitrides.", "warnings": ["Nothing tests how far the two crystals would react in time, or whether this interface could be grown. Other faces, endings or oxygen contents can give very different values."], "caution": "Some of these results are doubtful; see the notes after them.", "substrate": {"formula": "BaAl2O4", "space_group": "P6_322", "lattice_lengths_A": [5.183, 5.183, 8.867], "face": "(0001)", "cells_in_the_ending": 1, "outer_planes_before_relaxing": "Al, O₃ at 0.5 Å, Al at 1.0 Å, BaO at 2.7 Å", "on_the_relaxed_bare_face": "each element's outermost atom lies at a depth of 0.0 Å for Al, 0.2 Å for O and 2.4 Å for Ba", "hse06_gap_eV": 5.63, "r2scan_rvv10_gap_without_spin_orbit_coupling_eV": 4.43, "spin_orbit_coupling_included": true, "bare_ionisation_energy_eV": 7.17, "bare_electron_affinity_eV": 1.54}, "film": {"formula": "Bi", "space_group": "R-3m", "lattice_lengths_A": [4.524, 4.524, 12.052], "face": "(0001)", "cells_in_the_ending": 1, "outer_planes_before_relaxing": "Bi, Bi at 1.6 Å", "note": "The lattice lengths are the unstrained crystal's, and the bare levels the strained film's.", "bare_work_function_eV": 4.05}, "fit": "4 cells of Bi(0001) on 3 of BaAl₂O₄(0001), with [2-1-10] along [1-100], in 69.8 Å² and 129 atoms; the film is strained by −0.8% and −0.8% in the plane and +1.3% along its normal", "values": {"electron_barrier_eV": 2.63, "hole_barrier_eV": 3.0, "work_of_separation_J_per_m2": 0.42, "shortest_distance_across_A": 2.93, "interface_dipole_eV": -0.12}, "standard_errors": {}, "definitions": {"electron_barrier_eV": "The substrate's conduction edge less the Fermi level.", "hole_barrier_eV": "The Fermi level less the substrate's valence edge.", "work_of_separation_J_per_m2": "The energy to part the interface into two relaxed slabs, with the film still strained.", "shortest_distance_across_A": "The shortest distance between an atom of the substrate and one of the film.", "interface_dipole_eV": "How far joining raises the film's levels against the substrate's, from where a common vacuum level puts them."}, "search": ["the learned potential PET-MAD, with D3's dispersion, relaxed 32 placings of 2 pairs of endings, and has a work of separation of 0.50 J/m² for this one", "BaAl₂O₄ ends, before relaxing and in one cell of its face, in Al, O₃ at 0.5 Å, Al at 1.0 Å, BaO at 2.7 Å", "Bi ends, before relaxing and in one cell of its face, in Bi, Bi at 1.6 Å"], "other_endings": ["in the same DFT with BaAl₂O₄ ending in BaO, Al at 1.7 Å, O₃ at 2.2 Å, Al at 2.7 Å, which ranks 0.09 J/m² behind: electron barrier 2.59 eV, hole barrier 3.04 eV, dipole +1.11 eV and work of separation 0.31 J/m², with a bare ionisation energy of 5.99 eV for BaAl₂O₄ and Bi–O nearest across (its joined cell's furthest atom, of Bi, moved 0.50 Å)"], "bonding": "shortest distance across 2.93 Å (Bi–O, the film's atom first); contacts within 1.17 times their covalent radii and 0.7 Å of both atoms' shortest: Bi–Al 4.3 per nm² at 3.01–3.02 Å", "structure": {"cell_A": [[0.0, 8.978, 0.0], [-7.775, -4.489, 0.0], [0.0, 0.0, 46.08]], "symbols": "Ba O Al O O O Al Ba O Al O O O Al Ba O Al O O O Al Ba O Al O O O Al Ba O Al O O O Al Ba O Al O O O Al Ba O Al O O O Al Ba O Al O O O Al Ba O Al O O O Al Ba O Al O O O Al Ba O Al O O O Al Ba O Al O O O Al Ba O Al O O O Al Ba O Al O O O Al Ba O Al O O O Al Bi Bi Bi Bi Bi Bi Bi Bi Bi Bi Bi Bi Bi Bi Bi Bi Bi Bi Bi Bi Bi Bi Bi Bi", "substrate_atoms": 105, "positions_from_the_learned_potential_A": [[-5.19, -0.0, 6.9], [-2.58, 1.5, 6.64], [-2.59, 1.5, 8.37], [-6.87, 2.91, 8.95], [-4.27, 1.58, 8.95], [-4.42, 4.5, 8.95], [-5.18, 2.99, 9.43], [-5.18, 0.0, 11.17], [-5.18, 2.99, 11.17], [-5.18, 2.99, 12.91], [-5.95, 4.49, 13.39], [-6.09, 1.58, 13.39], [-3.5, 2.91, 13.39], [-2.59, 1.5, 13.86], [-5.18, -0.0, 15.6], [-2.59, 1.5, 15.6], [-2.59, 1.5, 17.34], [-6.86, 2.91, 17.82], [-4.27, 1.58, 17.82], [-4.41, 4.49, 17.82], [-5.18, 2.99, 18.3], [-5.18, -0.0, 20.04], [-5.18, 2.99, 20.04], [-5.18, 2.99, 21.78], [-5.95, 4.49, 22.25], [-6.09, 1.58, 22.25], [-3.5, 2.91, 22.25], [-2.58, 1.49, 22.74], [-5.18, 0.01, 24.42], [-2.42, 1.34, 24.47], [-2.56, 1.45, 26.21], [-6.83, 2.88, 26.91], [-4.28, 1.66, 26.36], [-4.45, 4.52, 26.68], [-5.12, 2.99, 27.0], [-0.0, -0.0, 6.9], [-5.18, 5.98, 6.64], [-5.18, -2.99, 8.37], [-1.69, 2.91, 8.95], [-6.86, -2.91, 8.95], [-7.01, 0.01, 8.95], [-0.0, 2.99, 9.43], [-0.0, 0.0, 11.17], [-7.77, -1.5, 11.17], [-7.78, -1.5, 12.91], [-0.77, 4.49, 13.39], [-0.91, 1.58, 13.39], [-6.09, -1.58, 13.39], [-5.18, -2.99, 13.86], [0.0, 0.0, 15.6], [-5.18, -2.99, 15.6], [-5.18, -2.99, 17.34], [-1.68, 2.91, 17.82], [-6.86, -2.91, 17.82], [-7.01, -0.0, 17.82], [-7.78, -1.5, 18.3], [0.0, 0.0, 20.04], [-7.78, -1.5, 20.04], [-7.78, -1.5, 21.78], [-0.77, 4.49, 22.25], [-0.91, 1.58, 22.25], [-6.09, -1.58, 22.25], [-5.19, -3.0, 22.74], [-7.77, 4.49, 24.39], [-5.39, -3.07, 24.48], [-5.23, -2.98, 26.21], [-1.65, 2.87, 26.66], [-6.81, -2.84, 26.95], [-7.03, -0.03, 26.4], [-0.0, 3.07, 27.01], [-2.6, 4.49, 6.9], [-7.77, 1.5, 6.64], [-0.0, 5.99, 8.37], [-4.28, -1.58, 8.95], [-1.68, 6.07, 8.95], [-1.82, 0.01, 8.95], [-2.59, -1.5, 9.43], [-2.59, 4.49, 11.17], [-2.59, 7.48, 11.17], [-2.59, 7.48, 12.91], [-3.36, -0.0, 13.39], [-3.5, 6.07, 13.39], [-0.91, 7.4, 13.39], [-0.0, 5.99, 13.86], [-2.59, 4.49, 15.6], [-0.0, 5.99, 15.6], [-0.0, 5.99, 17.34], [-4.27, -1.58, 17.82], [-1.68, 6.07, 17.82], [-1.82, -0.0, 17.82], [-2.59, 7.48, 18.3], [-2.59, 4.49, 20.04], [-2.59, 7.48, 20.04], [-2.59, 7.48, 21.78], [-3.36, -0.0, 22.25], [-3.5, 6.07, 22.25], [-0.91, 7.4, 22.25], [-7.77, 1.51, 22.74], [-2.58, 4.5, 24.59], [-7.75, 1.7, 24.47], [-7.73, 1.55, 26.22], [-4.2, -1.59, 26.36], [-1.63, 6.12, 26.69], [-1.89, 0.02, 26.96], [-2.63, 7.45, 27.01], [-6.52, 2.27, 39.44], [-5.23, 4.51, 37.82], [-3.92, 2.26, 35.26], [-6.51, 2.26, 33.66], [-1.28, 2.11, 31.06], [-3.97, 2.3, 29.67], [-2.64, 0.02, 39.44], [-1.34, 2.27, 37.82], [-0.04, 0.01, 35.26], [-2.63, 0.0, 33.66], [-5.37, 4.55, 31.06], [-0.02, 0.03, 29.09], [-6.52, -2.22, 39.44], [-5.23, 0.02, 37.82], [-3.92, -2.23, 35.26], [-6.53, -2.23, 33.66], [-1.22, 6.88, 31.05], [-3.87, -2.2, 29.65], [-2.64, 4.51, 39.44], [-1.34, 6.76, 37.82], [-0.04, 4.5, 35.26], [-2.63, 4.5, 33.65], [-5.22, 0.02, 31.2], [-0.03, 4.46, 29.66]], "relaxed_positions_A": [[-5.19, -0.0, 6.9], [-2.58, 1.5, 6.64], [-2.59, 1.5, 8.37], [-6.87, 2.91, 8.95], [-4.27, 1.58, 8.95], [-4.42, 4.5, 8.95], [-5.18, 2.99, 9.43], [-5.18, 0.0, 11.17], [-5.18, 2.99, 11.17], [-5.18, 2.99, 12.91], [-5.95, 4.49, 13.39], [-6.09, 1.58, 13.39], [-3.5, 2.91, 13.39], [-2.59, 1.5, 13.86], [-5.18, 0.0, 15.6], [-2.59, 1.5, 15.6], [-2.59, 1.5, 17.34], [-6.86, 2.91, 17.82], [-4.27, 1.58, 17.82], [-4.41, 4.49, 17.82], [-5.18, 2.99, 18.3], [-5.18, 0.0, 20.04], [-5.18, 2.99, 20.04], [-5.18, 2.99, 21.78], [-5.95, 4.49, 22.25], [-6.09, 1.58, 22.25], [-3.5, 2.91, 22.25], [-2.58, 1.49, 22.74], [-5.18, 0.01, 24.41], [-2.42, 1.35, 24.48], [-2.56, 1.46, 26.21], [-6.82, 2.88, 26.9], [-4.28, 1.67, 26.37], [-4.44, 4.53, 26.69], [-5.12, 3.0, 26.99], [-0.0, -0.0, 6.9], [-5.18, 5.98, 6.64], [-5.18, -2.99, 8.37], [-1.69, 2.91, 8.95], [-6.86, -2.91, 8.95], [-7.01, 0.01, 8.95], [-0.0, 2.99, 9.43], [-0.0, 0.0, 11.17], [-7.77, -1.5, 11.17], [-7.78, -1.5, 12.91], [-0.77, 4.49, 13.39], [-0.91, 1.58, 13.39], [-6.09, -1.58, 13.39], [-5.18, -2.99, 13.86], [0.0, 0.0, 15.6], [-5.18, -2.99, 15.6], [-5.18, -2.99, 17.34], [-1.68, 2.91, 17.82], [-6.86, -2.91, 17.82], [-7.01, 0.0, 17.82], [-7.78, -1.5, 18.3], [0.0, 0.0, 20.04], [-7.78, -1.5, 20.04], [-7.78, -1.5, 21.78], [-0.77, 4.49, 22.25], [-0.91, 1.58, 22.25], [-6.09, -1.58, 22.25], [-5.19, -3.0, 22.74], [-7.77, 4.49, 24.4], [-5.38, -3.08, 24.48], [-5.22, -2.97, 26.21], [-1.65, 2.88, 26.65], [-6.81, -2.83, 26.94], [-7.02, -0.02, 26.4], [-0.0, 3.07, 26.99], [-2.6, 4.49, 6.9], [-7.77, 1.5, 6.64], [0.0, 5.99, 8.37], [-4.28, -1.58, 8.95], [-1.68, 6.07, 8.95], [-1.82, 0.01, 8.95], [-2.59, -1.5, 9.43], [-2.59, 4.49, 11.17], [-2.59, 7.48, 11.17], [-2.59, 7.48, 12.91], [-3.36, 0.0, 13.39], [-3.5, 6.07, 13.39], [-0.91, 7.4, 13.39], [0.0, 5.99, 13.86], [-2.59, 4.49, 15.6], [0.0, 5.99, 15.6], [0.0, 5.99, 17.34], [-4.27, -1.58, 17.82], [-1.68, 6.07, 17.82], [-1.82, 0.0, 17.82], [-2.59, 7.48, 18.3], [-2.59, 4.49, 20.04], [-2.59, 7.48, 20.04], [-2.59, 7.48, 21.78], [-3.36, 0.0, 22.25], [-3.5, 6.07, 22.25], [-0.91, 7.4, 22.25], [-7.77, 1.51, 22.74], [-2.59, 4.51, 24.57], [-7.75, 1.7, 24.48], [-7.73, 1.55, 26.22], [-4.19, -1.58, 26.35], [-1.63, 6.11, 26.69], [-1.9, 0.02, 26.95], [-2.62, 7.46, 26.99], [-6.55, 2.23, 39.48], [-5.25, 4.47, 37.86], [-3.95, 2.22, 35.29], [-6.53, 2.23, 33.68], [-1.27, 2.13, 31.15], [-3.95, 2.3, 29.67], [-2.66, -0.02, 39.48], [-1.37, 2.23, 37.86], [-0.06, -0.03, 35.29], [-2.65, -0.02, 33.68], [-5.35, 4.54, 31.16], [-0.01, 0.04, 29.19], [-6.55, -2.26, 39.48], [-5.25, -0.02, 37.86], [-3.95, -2.27, 35.29], [-6.54, -2.26, 33.68], [-1.23, 6.88, 31.14], [-3.87, -2.21, 29.65], [-2.66, 4.47, 39.48], [-1.37, 6.72, 37.86], [-0.06, 4.46, 35.29], [-2.64, 4.47, 33.65], [-5.22, 0.01, 31.22], [-0.05, 4.48, 29.66]], "largest_force_eV_per_A": 0.017}, "notes_on_the_results": {"warnings": ["Bi has few states at its Fermi level, which its faces, strain or doping can therefore move, and it's calculated without spin–orbit coupling."]}, "run_times": ["structure search with the learned potential PET-MAD and D3 (129 atoms): 319 s on 16 vCPUs (AMD EPYC).", "r²SCAN+rVV10 potentials and edges of a bulk crystal in our DFT code (14 atoms): 6 s on 16 vCPUs (AMD EPYC).", "HSE06 band edges of a bulk crystal in our DFT code (14 atoms): 11 s on 16 vCPUs (AMD EPYC).", "r²SCAN+rVV10 relaxation of a slab in our DFT code, 5 runs (24 to 129 atoms): 44 to 239 s each on 16 vCPUs (AMD EPYC, Intel Xeon).", "r²SCAN+rVV10 single point of a slab in our DFT code, 4 runs (105 to 129 atoms): 160 to 828 s each on 60 vCPUs (AMD EPYC, Intel Xeon).", "r²SCAN+rVV10 single point of a slab in our DFT code (24 atoms): 57 s on 16 vCPUs (AMD EPYC)."]}